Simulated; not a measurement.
{"property": "ideal shear strength", "host": "Mo2C", "host_structure": "ζ-Fe2N-type", "load": "shear on (1 0 0) along [0 0 1]", "series": ["Ideal strengths of ζ-Fe2N-type Mo2C", "The ideal strength of ζ-Fe2N-type crystals in shear on (1 0 0) along [0 0 1]"], "definition": "The crystal's (1 0 0) planes, whose normal is z, are sheared evenly towards [0 0 1], which is x, with its atoms and the other five stresses relaxed. The ideal strength is the first peak of the true stress against the engineering strain, along a path that keeps the cell's periodicity and the symmetry that the load leaves. It is an upper bound for a crystal with no defects, and real ones usually fail far below it.", "method": "r²SCAN, PBEsol and RPBE each relaxed the crystal and followed its own path, in VASP 6.6.1 (a patched build), in a cell of 12 atoms with 648 k-points and Methfessel–Paxton smearing of 0.2 eV. All values are from plane waves to 600 eV and the PAW datasets Mo_sv_GW and C_GW_new. Stresses were corrected for the basis's Pulay stress. An optimiser of ours relaxed whatever the load's symmetry leaves free, until what was left should change the stress by about 1% or 0.02 GPa, though a point, even the peak, can be some 6% high where the crystal is about to give way. The highest point was then nudged, within that symmetry, and relaxed again more tightly. A fall of under 2% or 0.12 GPa isn't counted as a peak. The peak is the highest calculated point, so its strain can be off by half a step, and its stress can be about 2% low. The runs had no spin, and at the highest stress a start from parallel moments found no lower state. r²SCAN's path was tested near its highest stress, and further back if it was unstable there. The test took the phonons by finite displacements (Phonopy), at Γ alone, and long waves in every direction from the elastic constants under that stress. It misses instabilities at other wavevectors, and any that has healed by that strain. Wavevectors are in the conventional cell's reciprocal vectors. There is no spin–orbit coupling, zero-point motion or temperature.", "known_errors": "On the cases calculated so far, the main method missed its check against published measurements, most of them taken from abstracts or at second hand: a crystal's lowest limit in shear differed from the stress at an indenter's first pop-in by 38% (1.9 GPa) at the median of 22 crystals, and was the higher in 12, and the order was right in 83% of the pairs whose measurements differ by over 30%. In a sample of cases, a finer k-mesh with less smearing moved most peaks by under 1%, but several metals' by up to 7%. Where a curve pauses, the mesh can also decide whether that pause counts as the first peak, and so change the value severalfold. Single points in a second code, our DFT code, on the same structures gave most peak stresses within 2%, and all over 1 GPa within 6%. A metal's first slope is less certain than its peak. ", "peak_stress_GPa": {"r2SCAN": 20.9, "PBEsol": 22.5, "RPBE": 20.2}, "agreement": "The methods span 2.3 GPa, or 11% of their mean size.", "strain_at_the_peak_percent": {"r2SCAN": 17.5, "PBEsol": 17.5, "RPBE": 17.5}, "how_the_path_ends": {"r2SCAN, PBEsol and RPBE": "The stress passes through a smooth peak."}, "earlier_instability": "In r²SCAN no tested phonon or long wave is clearly unstable at a strain of 15.8%, where the stress is 99% of its highest.", "peak_stress_over_modulus_under_this_load_r2SCAN": 0.118, "unstrained_crystal": {"space_group": "Pbcn (60)", "conventional_cell_to_which_the_indices_refer": {"r2SCAN": {"a_ang": 4.722, "b_ang": 6.053, "c_ang": 5.211}, "PBEsol": {"a_ang": 4.707, "b_ang": 6.009, "c_ang": 5.179}, "RPBE": {"a_ang": 4.763, "b_ang": 6.086, "c_ang": 5.245}}, "modulus_under_this_load_from_the_elastic_constants_r2SCAN_GPa": 177, "the_same_from_a_parabola_through_the_path's_first_three_points_r2SCAN_GPa": 178, "structure_r2SCAN": {"cell_ang": [[0.0, 0.0, 4.722], [0.0, -6.053, 0.0], [5.211, 0.0, 0.0]], "atoms_ang": ["Mo 0.414 -0.738 1.158", "Mo 3.020 -2.289 1.204", "Mo 2.192 -0.738 3.565", "Mo 4.797 -2.289 3.519", "Mo 4.797 -5.315 3.565", "Mo 2.192 -3.764 3.519", "Mo 3.020 -5.315 1.158", "Mo 0.414 -3.764 1.204", "C 1.303 -2.286 0.000", "C 3.908 -0.741 2.361", "C 3.908 -3.767 0.000", "C 1.303 -5.312 2.361"]}}, "path_r2SCAN": {"columns": ["strain_percent", "stress_GPa", "energy_meV_per_atom", "volume_change_percent", "strain_along_z_percent", "the_Mo–C_bond_that_stretches_most_ang"], "rows": ["0.0 | 0.0 | 0.0 | 0.0 | 0.0 | 2.097", "1.4 | 2.48 | 1.3 | 0.0 | 0.0 | 2.105", "3.5 | 6.14 | 8.4 | 0.1 | 0.1 | 2.118", "7.0 | 11.8 | 32.9 | 0.2 | 0.6 | 2.139", "10.5 | 16.6 | 71.7 | 0.5 | 1.3 | 2.161", "14.0 | 20.0 | 122.0 | 0.8 | 2.4 | 2.184", "15.8 | 20.8 | 150.1 | 1.0 | 3.1 | 2.196", "17.5 | 20.9 | 178.8 | 1.2 | 3.9 | 2.204", "19.2 | 20.8 | 207.0 | 1.5 | 4.6 | 2.215", "21.0 | 20.1 | 234.3 | 1.7 | 5.2 | 2.223"]}, "tests_of_stability_r2SCAN": {"columns": ["strain_percent", "lowest_phonon", "stiffness_of_the_softest_long_wave_GPa"], "rows": ["15.8 | 2.39 THz at Γ | 14.8"]}, "path_PBEsol_strain_percent_and_stress_GPa": "0.0 0.0; 1.4 2.57; 3.5 6.36; 7.0 12.3; 10.5 17.3; 14.0 21.0; 15.8 22.1; 17.5 22.5; 21.0 21.9", "path_RPBE_strain_percent_and_stress_GPa": "0.0 0.0; 1.4 2.33; 3.5 5.77; 7.0 11.1; 10.5 15.7; 14.0 19.1; 15.8 19.9; 17.5 20.2; 21.0 19.6", "at_the_highest_stress_r2SCAN": {"space_group": "P2/c (13)", "stresses_xx_yy_zz_yz_xz_xy_GPa_tension_positive": [-0.01, 0.0, -0.01, 0.0, 20.9, 0.0], "bonds_in_the_cell_with_their_lengths_unstrained_and_here_ang": ["4 Mo–C: 2.10 to 2.20", "4 Mo–C: 2.10 to 2.17", "4 Mo–C: 2.13 to 2.19", "4 Mo–C: 2.10 to 2.08", "4 Mo–C: 2.13 to 2.10", "4 Mo–C: 2.10 to 2.03"], "structure": {"cell_ang": [[0.826, 0.0, 4.905], [0.0, -6.008, 0.0], [5.118, 0.0, 0.0]], "atoms_ang": ["Mo 0.744 -0.690 1.228", "Mo 3.065 -2.258 1.292", "Mo 2.642 -0.690 3.677", "Mo 5.438 -2.258 3.614", "Mo 5.201 -5.318 3.677", "Mo 2.879 -3.750 3.614", "Mo 3.303 -5.318 1.228", "Mo 0.506 -3.750 1.292", "C 1.279 -2.309 0.000", "C 4.252 -0.824 2.453", "C 3.838 -3.699 0.000", "C 1.693 -5.183 2.453"]}}, "run_times": ["r²SCAN relaxation of the crystal, in VASP (12 atoms): 1,795 s on 32 vCPUs (AMD EPYC).", "r²SCAN relaxations along the path, in VASP, 5 runs (12 atoms): 1,209 to 2,407 s each on 32 vCPUs (AMD EPYC).", "r²SCAN single point at the peak, and a trial of moments, in VASP (12 atoms): 806 s on 32 vCPUs (Intel Xeon).", "r²SCAN phonons and stiffness of the unstrained crystal, in VASP (24 atoms): 9,174 s on 32 vCPUs (AMD EPYC).", "r²SCAN phonons and stiffness of the strained crystal, in VASP (12 atoms): 7,632 s on 32 vCPUs (AMD EPYC).", "PBEsol relaxation of the crystal, in VASP (12 atoms): 360 s on 32 vCPUs (AMD EPYC).", "PBEsol relaxations along the path, in VASP, 2 runs (12 atoms): 1,104 to 1,308 s each on 32 vCPUs (AMD EPYC, Intel Xeon).", "RPBE relaxation of the crystal, in VASP (12 atoms): 312 s on 32 vCPUs (AMD EPYC).", "RPBE relaxations along the path, in VASP, 2 runs (12 atoms): 1,256 to 1,418 s each on 32 vCPUs (AMD EPYC, Intel Xeon)."]}